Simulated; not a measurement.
{"reaction": "Sc(N(CH3)2)3 + Cl → Sc(CH3NCH2)(N(CH3)2)2 + HCl", "what": "Abstraction in the gas: Cl takes H from C.", "about": "One reaction of two uncharged molecules in the gas. The first is a precursor for atomic layer or chemical vapour deposition, a fragment of one or the product of its earlier exchanges, and the other a co-reactant, etchant, by-product or radical that it may meet. Such reactions run where doses overlap, and are only analogues of those on a surface. The reaction was listed by rule, so the same pair may react faster in another way, and its molecules may never have been made. Each is taken as a monomer, though some, such as BH3 and many of Al's, dimerise. Formulas show which atoms are joined, and no multiple bonds.", "method": {"program": "PySCF 2.15.1, in Gaussian basis sets with density fitting. Elements beyond Kr have scalar-relativistic core potentials, and lighter ones no relativity.", "search": "The learned potential OrbMol-v2 searched each molecule's shapes, conformers and spins. It sought the path from random guesses with the bonds half made, and by drawing the free molecules together, and followed each saddle down on both sides. Isomers of one complex are taken to interconvert freely.", "structures": "The lowest few forms of each molecule and the lowest path's saddles were relaxed in ωB97X-D3(BJ), in def2-TZVP with def2-SVP on C and H. So were that path's intermediates, and the reactants' complex and the deepest one where the potential binds them by over 34 kJ/mol, in one whole spin. That functional also gave the harmonic vibrations (by finite differences), the dipoles, the Mayer bond orders and the Hirshfeld charges, whose free atoms are spherical, spin-restricted Hartree–Fock ones.", "energies": "Single points on those structures in def2-TZVPD, with no counterpoise correction. ωB97M-V is the main method, and each molecule has the spin that is lowest in it. Open shells are unrestricted, and so is a singlet saddle, pair's complex or molecule with a partly filled d shell, where ωB97X-D3(BJ) finds that lower. Those states were tested for stability only in that functional, from which the others start. The d⁰ molecules of Cr, Ru and Os were tested too, unless a doubt says otherwise, but are taken as open shells only where all four functionals prefer that by 8 kJ/mol or more, since exact exchange favours it. Other singlet molecules are restricted and untested. r²SCAN has no exact exchange, and usually puts barriers too low. Spin–orbit coupling is left out, but for the levels of free O, OH and halogen atoms, which are from separate first-order PBE0 runs in our DFT code.", "thermal_terms": "Ideal gases at 1 bar, of rigid rotors with unscaled harmonic vibrations, each in one conformer. The entropy of modes under about 100 cm⁻¹ is damped by Grimme's formula. All the methods share these terms.", "rates": "Transition-state theory from the free reactants over each saddle, with Eckart's tunnelling. That is in series with their meeting, as hard spheres 5 Å across, and with the products' parting, by detailed balance with such a meeting (or for a single product, with its falling apart at kT/h). They're forward rates, in the limit of high pressure, with any complex in a steady state. An error of 10 kJ/mol changes one eightfold at 300 °C. The shared entropies' error can be tenfold too, and isn't in the spread."}, "known_errors": ["Against measurements on small molecules, ωB97M-V missed three of our five marks. Its reaction enthalpies are off by 7 kJ/mol on average (8%) in 27 cases with no transition metal, which passed, and by 20 (24%) in 14 with one, which missed. Its 16 rates of abstraction are off threefold on average, which passed. Its 12 other rates are off twentyfold, and their changes between like cases by 106%, which missed. The worst are its only two of transition metals: Ti(NMe2)4 with NH3 is ten million times too slow, for no known reason, and Fe(CO)4 with H2, which changes spin, 20,000 times too fast. Its 20 activation energies are off by 7 kJ/mol (42%), which missed. In that order CCSD(T), which lacks that Ti case, is off by 6%, 16%, elevenfold, eightfold and 21%. Four more cases have no calculated rate. Nearly all the rates are of silanes and germanes, and none is of Mo, W, Ru, Rh or Ir, nor of an exchange between centres, a silylation, an addition to an oxo or a transfer of O.", "In 47 random cases with a rate, most of them small, a separate search from other random starts gave one over ten times higher in 1 (2%), by 300,000 times, and over ten times lower in 2.", "DFT refines only the potential's lowest saddle for a stage, unless that fails. "], "molecules": {"Sc(N(CH3)2)3": {"spin": "singlet", "reacting_bonds": ["C–H 1.11 Å, order 0.95"], "charges_e": ["Sc +0.68", "C -0.07"], "dipole_D": 0.02, "symmetry_number": 6}, "Cl": {"spin": "doublet", "dipole_D": 0.0, "symmetry_number": 1}, "Sc(CH3NCH2)(N(CH3)2)2": {"spin": "doublet", "charges_e": ["Sc +0.60"], "dipole_D": 0.98, "symmetry_number": 1}, "HCl": {"spin": "singlet", "reacting_bonds": ["Cl–H 1.28 Å, order 0.99"], "charges_e": ["Cl -0.13"], "dipole_D": 1.26, "symmetry_number": 1}}, "reaction_enthalpy_at_298_K_kJ_mol": {"ωB97M-V": -91.7, "PW6B95-D3(BJ)": -97.5, "PBE0-D3(BJ)": -94.4, "r²SCAN-D4": -104.9, "range": "13.2 kJ/mol, 14% of their mean size", "signs": "agree"}, "of_which_zero_point_kJ_mol": -16.2, "reaction_entropy_at_298_K_J_mol_K": 35.7, "ωB97M-V_reaction_free_energy_at_1_bar_kJ_mol": {"100 °C": -105.1, "200 °C": -108.8, "300 °C": -112.6, "400 °C": -116.3}, "paths": [{"whole_spin": "doublet", "tries": 88, "path": "The lowest found. A lower one may exist.", "stages": [{"no_barrier": "On the potential the free products can fall together into the reactants' complex with no barrier. ωB97X-D3(BJ) single points at 18 places on that approach, from +5 to -249 kJ/mol over those molecules in their lowest spins, show none over 4 kJ/mol, though one between two of them wouldn't show, and that functional and basis tend to bind more than ωB97M-V does."}], "lowest_complexes_found": [{"what": "the reactants' complex", "enthalpy_over_the_free_reactants_at_298_K_kJ_mol": {"ωB97M-V": -305.5, "PW6B95-D3(BJ)": -323.3, "PBE0-D3(BJ)": -323.4, "r²SCAN-D4": -346.8, "range": "41.3 kJ/mol, 13% of their mean size", "signs": "agree"}, "entropy_at_298_K_J_mol_K": -107.3, "parting": ["C–H 1.10 Å, order 0.94"], "forming": ["Cl–H 3.11 Å, order 0.00"], "other_bonds_between_the_two": ["Sc–Cl 2.37 Å, order 0.95"], "charge_on_the_first_reactants_atoms_e": 0.34, "spin_on_them": 1.0}]}], "rates": {"no_saddle": "The methods enter only by the reaction's free energy, so their agreement says nothing of the rate's error.", "°C": [100, 200, 300, 400], "log10_rate_constant_cm3_per_molecule_and_s": {"hard spheres": [-9.4, -9.3, -9.3, -9.3]}, "ωB97M-V_log10_chance_per_collision": [0.0, 0.0, 0.0, 0.0], "ωB97M-V_limited_at_300_°C_by": "the reactants' meeting, so this is only a ceiling, and the need to line up can make the real rate far lower"}, "doubts": ["Some of these results are doubtful; see the notes after them."], "notes_on_the_results": {"doubts": ["At 100 °C and 1 bar a complex's free energy in ωB97M-V is 160 kJ/mol under both the free reactants' and the products'. So once collisions have cooled it the pair can be held there, and the products may come far more slowly than this rate, which counts only free reactants."]}, "run_times": ["search over shapes, conformers and spins, with the learned potential OrbMol-v2, 2 runs (27 to 28 atoms): 89 to 118 s each on 16 vCPUs (AMD EPYC).", "ωB97X-D3(BJ) relaxations and vibrations, and single points in four functionals, in PySCF, 2 runs (27 to 28 atoms): 1,574 to 2,967 s each on 16 vCPUs (AMD EPYC).", "ωB97X-D3(BJ) relaxations and vibrations, and single points in four functionals, in PySCF, 2 runs (1 to 2 atoms): 4 to 8 s each on 4 vCPUs (AMD EPYC).", "search over shapes, conformers and spins, with the learned potential OrbMol-v2 (2 atoms): 10 s on 4 vCPUs (AMD EPYC).", "search for a reaction's path, with the learned potential OrbMol-v2 (29 atoms): 843 s on 16 vCPUs (Intel Xeon).", "ωB97X-D3(BJ) single points along a path, in PySCF (29 atoms): 1,234 s on 16 vCPUs (AMD EPYC).", "ωB97X-D3(BJ) relaxation of a complex, its vibrations, and single points in four functionals, in PySCF (29 atoms): 4,876 s on 16 vCPUs (AMD EPYC)."]}